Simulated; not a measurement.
{"material": "Pm-3m KTaO₃(110) on P4₂/mnm GeO₂(110)", "family": "junctions of semiconductors and insulators", "design": {"substrate": "GeO2", "film": "KTaO3", "fit": 1}, "method": "One abrupt interface between two stoichiometric slabs in vacuum, at 0 K, with the film strained to the substrate. Indices are on the axes of each space group's standard setting. Each crystal was relaxed beforehand in r²SCAN+rVV10 in VASP. The learned potential PET-MAD ranked its faces and endings, and with D3 chose the arrangement, and but for magnetic metals and some other magnets set the film's thinning and inner displacements and each slab's far face, which DFT holds as they are. r²SCAN+rVV10 in our DFT code (PAW, 480 eV, dipole correction) relaxed up to 6 Å on each side of the interface, and the same atoms of each slab alone, for up to three pairs of endings. The values are those of the pair with the highest work of separation less the cost of its two cuts, which is the potential's less what the bare slabs gain in DFT. Band edges are those of the unstrained bulk crystals in HSE06, plus any spin–orbit shift from r²SCAN in VASP, lined up by the atoms' potentials in each slab's middle, and followed to the interface along any field there.", "check_against_measurements": {"summary": "The valence offsets were compared with published measurements on 103 pairs, whatever face was measured, and the conduction offsets on 40, many of them derived from measured gaps. They were 0.91 and 0.93 eV off (root mean square). Half of the valence offsets were within 0.38 eV, but 19 missed by over 1 eV, and the worst by 3.9 eV. Sorted afterwards, those with a face that is said to be made neutral by a partly filled plane, or with a warning of a field, did no better than predicting no change, and those with a gap of over 6 eV were about 1.2 eV off. The work and the dipole are unchecked. About a fifth of the library was added after this comparison: most of its magnets, ordered alloys and semimetals, every crystal of over 24 atoms, and those with Pr, Nd or a noble gas.", "properties": {"valence offset": {"bar": "missed, with a mean error in a change of 0.92 eV, against a bar of 0.35 and 1.76 for predicting no change", "least_change_taken_as_resolved": "0.95 eV"}, "conduction offset": {"bar": "missed, with a mean error in a change of 0.70 eV, against a bar of 0.35 and 1.42 for predicting no change", "least_change_taken_as_resolved": "0.95 eV"}}}, "warnings": ["Nothing tests how far the two crystals would react in time, or whether this interface could be grown. Other faces, endings or oxygen contents can give very different values."], "caution": "Some of these results are doubtful; see the notes after them.", "substrate": {"formula": "GeO2", "space_group": "P4_2/mnm", "lattice_lengths_A": [4.4, 4.4, 2.875], "face": "(110)", "cells_in_the_ending": 1, "outer_planes_before_relaxing": "O, Ge₂O₂ at 1.2 Å, O at 2.4 Å", "on_the_relaxed_bare_face": "each element's outermost atom lies at a depth of 0.0 Å for O and 1.1 Å for Ge", "hse06_gap_eV": 3.75, "r2scan_rvv10_gap_without_spin_orbit_coupling_eV": 2.51, "spin_orbit_coupling_included": true, "bare_ionisation_energy_eV": 9.38, "bare_electron_affinity_eV": 5.63}, "film": {"formula": "KTaO3", "space_group": "Pm-3m", "lattice_lengths_A": [3.982, 3.982, 3.982], "face": "(110)", "cells_in_the_ending": 1, "outer_planes_before_relaxing": "O, KTaO at 1.4 Å, O₂ at 2.8 Å (the cut goes through a plane of O₂, and leaves it partly filled, with O)", "on_the_relaxed_bare_face": "each element's outermost atom lies at a depth of 0.0 Å for O, 0.8 Å for K and 1.5 Å for Ta", "note": "The lattice lengths are the unstrained crystal's, and the bare levels the strained film's.", "hse06_gap_eV": 3.43, "r2scan_rvv10_gap_without_spin_orbit_coupling_eV": 2.63, "spin_orbit_coupling_included": true, "bare_ionisation_energy_eV": 7.77, "bare_electron_affinity_eV": 4.34}, "fit": "3 cells of KTaO₃(110) on 4 of GeO₂(110), with [1-10] along [001], in 71.6 Å² and 249 atoms; the film is strained by +4.2% and +2.1% in the plane and −1.7% along its normal", "values": {"valence_offset_eV": 0.16, "conduction_offset_eV": -0.16, "work_of_separation_J_per_m2": 0.61, "shortest_distance_across_A": 1.86, "interface_dipole_eV": -1.45, "alignment": "straddling (type I), with the lower conduction edge in KTaO₃ and the higher valence edge in KTaO₃"}, "standard_errors": {}, "definitions": {"valence_offset_eV": "The film's valence edge less the substrate's.", "conduction_offset_eV": "The film's conduction edge less the substrate's.", "work_of_separation_J_per_m2": "The energy to part the interface into two relaxed slabs, with the film still strained.", "shortest_distance_across_A": "The shortest distance between an atom of the substrate and one of the film.", "interface_dipole_eV": "How far joining raises the film's levels against the substrate's, from where a common vacuum level puts them."}, "search": ["the learned potential PET-MAD, with D3's dispersion, relaxed 32 placings, and has a work of separation of 0.56 J/m² for this one", "GeO₂ ends, before relaxing and in one cell of its face, in O, Ge₂O₂ at 1.2 Å, O at 2.4 Å", "KTaO₃ ends, before relaxing and in one cell of its face, in O, KTaO at 1.4 Å, O₂ at 2.8 Å (the cut goes through a plane of O₂, and leaves it partly filled, with O)"], "other_endings": [], "bonding": "shortest distance across 1.86 Å (O–Ge, the film's atom first); contacts within 1.17 times their covalent radii and 0.7 Å of both atoms' shortest: O–Ge 1.4 per nm² at 1.86 Å, K–O 2.8 per nm² at 2.54 Å", "structure": {"cell_A": [[5.751, 0.0, 0.0], [0.0, 12.444, 0.0], [0.0, 0.0, 51.84]], "symbols": "O Ge Ge O O O O Ge Ge O O O O Ge Ge O O O O Ge Ge O O O O Ge Ge O O O O Ge Ge O O O O Ge Ge O O O O Ge Ge O O O O Ge Ge O O O O Ge Ge O O O O Ge Ge O O O O Ge Ge O O O O Ge Ge O O O O Ge Ge O O O O Ge Ge O O O O Ge Ge O O O O Ge Ge O O O O Ge Ge O O O O Ge Ge O O O O Ge Ge O O O O Ge Ge O O O O Ge Ge O O O O Ge Ge O O O O Ge Ge O O O O K Ta O O O K Ta O O O K Ta O O O K Ta O O O K Ta O O O K Ta O O O K Ta O O O K Ta O O O K Ta O O O K Ta O O O K Ta O O O K Ta O O O K Ta O O O K Ta O O O K Ta O O O K Ta O O O K Ta O O O K Ta O O O K Ta O O O K Ta O O O K Ta O O", "substrate_atoms": 144, "positions_from_the_learned_potential_A": [[5.75, 0.0, 6.62], [5.75, 3.11, 8.0], [1.44, 12.44, 7.69], [1.44, 1.96, 7.71], [1.44, 4.26, 7.71], [0.0, 12.44, 9.06], [5.75, 3.11, 9.8], [5.75, 12.44, 10.93], [1.44, 3.11, 11.04], [1.44, 5.0, 10.99], [1.44, 1.22, 10.98], [0.0, 3.11, 12.19], [0.0, 0.0, 12.88], [0.0, 3.11, 14.1], [1.44, 0.0, 14.1], [1.44, 1.9, 14.1], [1.44, 4.32, 14.1], [0.0, 0.0, 15.31], [0.0, 3.11, 16.0], [0.0, 0.0, 17.21], [1.44, 3.11, 17.21], [1.44, 5.01, 17.21], [1.44, 1.21, 17.21], [0.0, 3.11, 18.42], [0.0, 0.0, 19.11], [0.0, 3.11, 20.35], [1.41, 12.44, 20.3], [1.44, 1.91, 20.32], [1.43, 4.34, 20.31], [0.01, 12.44, 21.56], [0.01, 3.14, 22.25], [0.0, 0.0, 23.65], [1.44, 3.11, 23.59], [1.44, 5.07, 23.57], [1.47, 1.18, 23.56], [5.72, 3.14, 24.69], [5.75, 6.22, 6.62], [5.75, 9.33, 8.0], [1.44, 6.22, 7.69], [1.44, 8.18, 7.71], [1.44, 10.48, 7.71], [0.0, 6.22, 9.06], [5.75, 9.33, 9.8], [5.75, 6.22, 10.93], [1.44, 9.33, 11.04], [1.44, 11.22, 10.99], [1.44, 7.44, 10.98], [0.0, 9.33, 12.19], [0.0, 6.22, 12.88], [0.0, 9.33, 14.1], [1.44, 6.22, 14.1], [1.44, 8.12, 14.1], [1.44, 10.54, 14.1], [0.0, 6.22, 15.31], [0.0, 9.33, 16.0], [0.0, 6.22, 17.21], [1.44, 9.33, 17.21], [1.44, 11.23, 17.21], [1.44, 7.43, 17.21], [0.0, 9.33, 18.42], [0.0, 6.22, 19.11], [0.0, 9.34, 20.35], [1.44, 6.22, 20.26], [1.43, 8.1, 20.32], [1.44, 10.54, 20.32], [5.74, 6.22, 21.5], [0.01, 9.31, 22.25], [5.74, 6.22, 23.29], [1.44, 9.34, 23.6], [1.47, 11.28, 23.57], [1.43, 7.38, 23.55], [5.71, 9.33, 24.68], [2.87, 0.0, 6.62], [2.87, 3.11, 8.0], [4.31, 12.44, 7.69], [4.31, 1.96, 7.71], [4.31, 4.26, 7.71], [2.88, 12.44, 9.06], [2.87, 3.11, 9.8], [2.87, 12.44, 10.93], [4.31, 3.11, 11.04], [4.31, 5.0, 10.99], [4.31, 1.22, 10.98], [2.88, 3.11, 12.19], [2.88, 0.0, 12.88], [2.88, 3.11, 14.1], [4.31, 0.0, 14.1], [4.31, 1.9, 14.1], [4.31, 4.32, 14.1], [2.88, 0.0, 15.31], [2.88, 3.11, 16.0], [2.88, 0.0, 17.21], [4.31, 3.11, 17.21], [4.31, 5.01, 17.21], [4.31, 1.21, 17.21], [2.88, 3.11, 18.42], [2.88, 0.0, 19.11], [2.87, 3.11, 20.34], [4.34, 12.44, 20.3], [4.32, 1.9, 20.33], [4.32, 4.34, 20.32], [2.87, 12.44, 21.48], [2.87, 3.15, 22.22], [2.87, 0.01, 23.24], [4.32, 3.09, 23.51], [4.31, 5.07, 23.62], [4.29, 1.17, 23.53], [2.92, 3.05, 24.63], [2.87, 6.22, 6.62], [2.87, 9.33, 8.0], [4.31, 6.22, 7.69], [4.31, 8.18, 7.71], [4.31, 10.48, 7.71], [2.88, 6.22, 9.06], [2.87, 9.33, 9.8], [2.87, 6.22, 10.93], [4.31, 9.33, 11.04], [4.31, 11.22, 10.99], [4.31, 7.44, 10.98], [2.88, 9.33, 12.19], [2.88, 6.22, 12.88], [2.88, 9.33, 14.1], [4.31, 6.22, 14.1], [4.31, 8.12, 14.1], [4.31, 10.54, 14.1], [2.88, 6.22, 15.31], [2.88, 9.33, 16.0], [2.88, 6.22, 17.21], [4.31, 9.33, 17.21], [4.31, 11.23, 17.21], [4.31, 7.43, 17.21], [2.88, 9.33, 18.42], [2.88, 6.22, 19.11], [2.87, 9.33, 20.34], [4.31, 6.22, 20.25], [4.32, 8.1, 20.32], [4.31, 10.54, 20.33], [2.88, 6.22, 21.5], [2.87, 9.3, 22.22], [2.87, 6.22, 23.28], [4.31, 9.36, 23.5], [4.28, 11.28, 23.54], [4.3, 7.38, 23.61], [2.91, 9.38, 24.63], [1.26, 4.18, 45.22], [2.92, 2.18, 44.43], [0.28, 4.35, 43.74], [0.03, 2.11, 43.77], [4.23, 4.18, 42.73], [1.54, 4.24, 42.39], [0.24, 2.13, 41.07], [3.14, 4.04, 41.15], [3.11, 2.17, 41.12], [1.67, 4.21, 39.76], [4.54, 4.21, 39.76], [3.11, 2.13, 38.37], [0.23, 4.21, 38.37], [0.23, 2.13, 38.37], [4.54, 4.21, 36.99], [1.67, 4.21, 36.99], [0.23, 2.13, 35.6], [3.11, 4.21, 35.6], [3.11, 2.13, 35.6], [1.67, 4.21, 34.22], [4.54, 4.21, 34.22], [3.11, 2.13, 32.84], [0.23, 4.21, 32.84], [0.23, 2.13, 32.84], [4.54, 4.18, 31.44], [1.66, 4.17, 31.53], [0.19, 2.19, 30.1], [3.13, 4.36, 30.05], [3.06, 2.01, 30.05], [1.44, 4.23, 28.95], [4.26, 4.1, 28.58], [3.15, 2.23, 27.0], [0.42, 4.32, 27.39], [0.27, 2.06, 27.41], [1.8, 4.45, 26.33], [1.26, 8.33, 45.22], [2.92, 6.33, 44.43], [0.28, 8.5, 43.74], [0.03, 6.26, 43.77], [4.23, 8.33, 42.73], [1.54, 8.38, 42.39], [0.24, 6.27, 41.07], [3.14, 8.19, 41.15], [3.11, 6.32, 41.12], [1.67, 8.35, 39.76], [4.54, 8.35, 39.76], [3.11, 6.28, 38.37], [0.23, 8.35, 38.37], [0.23, 6.28, 38.37], [4.54, 8.35, 36.99], [1.67, 8.35, 36.99], [0.23, 6.28, 35.6], [3.11, 8.35, 35.6], [3.11, 6.28, 35.6], [1.67, 8.35, 34.22], [4.54, 8.35, 34.22], [3.11, 6.28, 32.84], [0.23, 8.35, 32.84], [0.23, 6.28, 32.84], [4.54, 8.36, 31.42], [1.66, 8.36, 31.53], [0.2, 6.32, 30.12], [3.14, 8.5, 30.05], [3.11, 6.24, 30.08], [1.47, 8.32, 28.94], [4.29, 8.36, 28.55], [3.23, 6.31, 27.13], [0.41, 8.45, 27.41], [0.01, 6.19, 27.41], [1.7, 8.04, 26.31], [1.26, 0.04, 45.22], [2.92, 10.48, 44.43], [0.28, 0.2, 43.74], [0.03, 10.41, 43.77], [4.23, 0.04, 42.73], [1.54, 0.09, 42.39], [0.24, 10.42, 41.07], [3.14, 12.34, 41.15], [3.11, 10.47, 41.12], [1.67, 0.06, 39.76], [4.54, 0.06, 39.76], [3.11, 10.43, 38.37], [0.23, 0.06, 38.37], [0.23, 10.43, 38.37], [4.54, 0.06, 36.99], [1.67, 0.06, 36.99], [0.23, 10.43, 35.6], [3.11, 0.06, 35.6], [3.11, 10.43, 35.6], [1.67, 0.06, 34.22], [4.54, 0.06, 34.22], [3.11, 10.43, 32.84], [0.23, 0.06, 32.84], [0.23, 10.43, 32.84], [4.55, 0.04, 31.4], [1.64, 0.03, 31.39], [0.22, 10.46, 30.09], [3.08, 0.16, 30.05], [3.09, 10.4, 30.06], [1.79, 0.0, 28.48], [4.48, 0.01, 28.52], [3.18, 10.4, 26.92], [0.22, 0.16, 27.38], [0.3, 10.37, 27.4], [5.72, 0.0, 25.53]], "relaxed_positions_A": [[5.75, 0.0, 6.62], [5.75, 3.11, 8.0], [1.44, 12.44, 7.69], [1.44, 1.96, 7.71], [1.44, 4.26, 7.71], [0.0, 12.44, 9.06], [5.75, 3.11, 9.8], [5.75, 12.44, 10.93], [1.44, 3.11, 11.04], [1.44, 5.0, 10.99], [1.44, 1.22, 10.98], [0.0, 3.11, 12.19], [0.0, 0.0, 12.88], [0.0, 3.11, 14.1], [1.44, 0.0, 14.1], [1.44, 1.9, 14.1], [1.44, 4.32, 14.1], [0.0, 0.0, 15.31], [0.0, 3.11, 16.0], [0.0, 0.0, 17.21], [1.44, 3.11, 17.21], [1.44, 5.01, 17.21], [1.44, 1.21, 17.21], [0.0, 3.11, 18.42], [0.0, 0.0, 19.11], [0.0, 3.11, 20.36], [1.41, 12.44, 20.3], [1.44, 1.9, 20.32], [1.43, 4.34, 20.31], [0.01, 12.44, 21.56], [0.01, 3.14, 22.26], [-0.0, -0.0, 23.67], [1.44, 3.11, 23.61], [1.43, 5.06, 23.55], [1.46, 1.17, 23.56], [5.72, 3.13, 24.7], [5.75, 6.22, 6.62], [5.75, 9.33, 8.0], [1.44, 6.22, 7.69], [1.44, 8.18, 7.71], [1.44, 10.48, 7.71], [0.0, 6.22, 9.06], [5.75, 9.33, 9.8], [5.75, 6.22, 10.93], [1.44, 9.33, 11.04], [1.44, 11.22, 10.99], [1.44, 7.44, 10.98], [0.0, 9.33, 12.19], [0.0, 6.22, 12.88], [0.0, 9.33, 14.1], [1.44, 6.22, 14.1], [1.44, 8.12, 14.1], [1.44, 10.54, 14.1], [0.0, 6.22, 15.31], [0.0, 9.33, 16.0], [0.0, 6.22, 17.21], [1.44, 9.33, 17.21], [1.44, 11.23, 17.21], [1.44, 7.43, 17.21], [0.0, 9.33, 18.42], [0.0, 6.22, 19.11], [0.0, 9.34, 20.36], [1.44, 6.22, 20.26], [1.43, 8.1, 20.31], [1.44, 10.54, 20.31], [5.74, 6.22, 21.51], [0.01, 9.31, 22.25], [5.74, 6.22, 23.3], [1.43, 9.34, 23.61], [1.47, 11.27, 23.56], [1.43, 7.39, 23.54], [5.7, 9.34, 24.68], [2.87, 0.0, 6.62], [2.87, 3.11, 8.0], [4.31, 12.44, 7.69], [4.31, 1.96, 7.71], [4.31, 4.26, 7.71], [2.88, 12.44, 9.06], [2.87, 3.11, 9.8], [2.87, 12.44, 10.93], [4.31, 3.11, 11.04], [4.31, 5.0, 10.99], [4.31, 1.22, 10.98], [2.88, 3.11, 12.19], [2.88, 0.0, 12.88], [2.88, 3.11, 14.1], [4.31, 0.0, 14.1], [4.31, 1.9, 14.1], [4.31, 4.32, 14.1], [2.88, 0.0, 15.31], [2.88, 3.11, 16.0], [2.88, 0.0, 17.21], [4.31, 3.11, 17.21], [4.31, 5.01, 17.21], [4.31, 1.21, 17.21], [2.88, 3.11, 18.42], [2.88, 0.0, 19.11], [2.87, 3.11, 20.36], [4.34, 12.44, 20.31], [4.31, 1.91, 20.32], [4.32, 4.34, 20.31], [2.87, 12.45, 21.48], [2.87, 3.15, 22.23], [2.87, 0.01, 23.24], [4.32, 3.08, 23.52], [4.3, 5.07, 23.61], [4.29, 1.17, 23.52], [2.92, 3.05, 24.63], [2.87, 6.22, 6.62], [2.87, 9.33, 8.0], [4.31, 6.22, 7.69], [4.31, 8.18, 7.71], [4.31, 10.48, 7.71], [2.88, 6.22, 9.06], [2.87, 9.33, 9.8], [2.87, 6.22, 10.93], [4.31, 9.33, 11.04], [4.31, 11.22, 10.99], [4.31, 7.44, 10.98], [2.88, 9.33, 12.19], [2.88, 6.22, 12.88], [2.88, 9.33, 14.1], [4.31, 6.22, 14.1], [4.31, 8.12, 14.1], [4.31, 10.54, 14.1], [2.88, 6.22, 15.31], [2.88, 9.33, 16.0], [2.88, 6.22, 17.21], [4.31, 9.33, 17.21], [4.31, 11.23, 17.21], [4.31, 7.43, 17.21], [2.88, 9.33, 18.42], [2.88, 6.22, 19.11], [2.87, 9.33, 20.35], [4.31, 6.22, 20.26], [4.32, 8.1, 20.31], [4.31, 10.54, 20.32], [2.88, 6.22, 21.5], [2.87, 9.3, 22.22], [2.87, 6.22, 23.29], [4.31, 9.36, 23.51], [4.28, 11.28, 23.53], [4.3, 7.38, 23.6], [2.91, 9.38, 24.63], [1.28, 4.18, 45.21], [2.94, 2.18, 44.42], [0.3, 4.35, 43.72], [0.05, 2.11, 43.76], [4.25, 4.18, 42.72], [1.56, 4.23, 42.38], [0.26, 2.12, 41.05], [3.16, 4.04, 41.14], [3.13, 2.17, 41.1], [1.69, 4.2, 39.74], [4.56, 4.2, 39.74], [3.13, 2.13, 38.36], [0.25, 4.2, 38.36], [0.25, 2.13, 38.36], [4.56, 4.2, 36.97], [1.69, 4.2, 36.97], [0.25, 2.13, 35.59], [3.13, 4.2, 35.59], [3.13, 2.13, 35.59], [1.69, 4.2, 34.21], [4.56, 4.2, 34.21], [3.13, 2.13, 32.82], [0.25, 4.2, 32.82], [0.25, 2.13, 32.82], [4.56, 4.18, 31.41], [1.69, 4.16, 31.51], [0.21, 2.19, 30.1], [3.14, 4.36, 30.05], [3.08, 2.01, 30.04], [1.46, 4.22, 28.93], [4.27, 4.1, 28.56], [3.14, 2.24, 27.03], [0.41, 4.31, 27.38], [0.27, 2.05, 27.4], [1.78, 4.46, 26.3], [1.28, 8.33, 45.21], [2.94, 6.33, 44.42], [0.3, 8.5, 43.72], [0.05, 6.26, 43.76], [4.25, 8.33, 42.72], [1.56, 8.38, 42.38], [0.26, 6.27, 41.05], [3.16, 8.19, 41.14], [3.13, 6.32, 41.1], [1.69, 8.35, 39.74], [4.56, 8.35, 39.74], [3.13, 6.28, 38.36], [0.25, 8.35, 38.36], [0.25, 6.28, 38.36], [4.56, 8.35, 36.97], [1.69, 8.35, 36.97], [0.25, 6.28, 35.59], [3.13, 8.35, 35.59], [3.13, 6.28, 35.59], [1.69, 8.35, 34.21], [4.56, 8.35, 34.21], [3.13, 6.28, 32.82], [0.25, 8.35, 32.82], [0.25, 6.28, 32.82], [4.57, 8.36, 31.4], [1.69, 8.35, 31.51], [0.22, 6.31, 30.12], [3.15, 8.5, 30.05], [3.12, 6.23, 30.08], [1.5, 8.31, 28.92], [4.3, 8.36, 28.53], [3.19, 6.31, 27.18], [0.4, 8.44, 27.41], [-0.02, 6.18, 27.4], [1.65, 8.0, 26.26], [1.28, 0.03, 45.21], [2.94, 10.47, 44.42], [0.3, 0.2, 43.72], [0.05, 10.4, 43.76], [4.25, 0.03, 42.72], [1.56, 0.08, 42.38], [0.26, 10.42, 41.05], [3.16, 12.34, 41.14], [3.13, 10.47, 41.1], [1.69, 0.05, 39.74], [4.56, 0.05, 39.74], [3.13, 10.42, 38.36], [0.25, 0.05, 38.36], [0.25, 10.42, 38.36], [4.56, 0.05, 36.97], [1.69, 0.05, 36.97], [0.25, 10.42, 35.59], [3.13, 0.05, 35.59], [3.13, 10.42, 35.59], [1.69, 0.05, 34.21], [4.56, 0.05, 34.21], [3.13, 10.42, 32.82], [0.25, 0.05, 32.82], [0.25, 10.42, 32.82], [4.57, 0.04, 31.38], [1.65, 0.03, 31.37], [0.24, 10.45, 30.08], [3.1, 0.15, 30.05], [3.1, 10.39, 30.05], [1.81, -0.0, 28.46], [4.48, 0.0, 28.52], [3.17, 10.37, 26.96], [0.23, 0.15, 27.38], [0.3, 10.37, 27.39], [5.72, -0.01, 25.53]], "largest_force_eV_per_A": 0.147}, "notes_on_the_results": {"warnings": ["In the slab of KTaO₃, the elements' potentials have shifted from the bulk's by amounts that differ by 0.31 eV, and their mean places its edges.", "KTaO₃'s bare levels, and so the dipole, are those of its partly filled plane, and may be far from a real surface's. So may the line-up, where the crystals hardly bond.", "The joined cell has rearranged, moving an atom of O in KTaO₃ by 1.8 Å, and another search could end elsewhere."]}, "run_times": ["structure search with the learned potential PET-MAD and D3 (249 atoms): 1,385 s on 16 vCPUs (AMD EPYC).", "r²SCAN+rVV10 potentials and edges of a bulk crystal in our DFT code, 2 runs (5 to 6 atoms): 4 s each on 16 vCPUs (AMD EPYC).", "HSE06 band edges of a bulk crystal in our DFT code, 2 runs (5 to 6 atoms): 5 to 6 s each on 16 vCPUs (AMD EPYC).", "r²SCAN+rVV10 relaxation of a slab in our DFT code, 4 runs (105 to 249 atoms): 145 to 3,794 s each on 16 vCPUs (AMD EPYC, Intel Xeon).", "r²SCAN+rVV10 single point of a slab in our DFT code, 3 runs (105 to 249 atoms): 50 to 398 s each on 16 vCPUs (AMD EPYC, Intel Xeon)."]}